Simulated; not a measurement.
{"reaction": "RuOF4 + SiCl4 → RuOClF3 + SiCl3F", "what": "Exchange of ligands in the gas: F on Ru changes places with Cl on the Si of SiCl4.", "about": "One reaction of two uncharged molecules in the gas. The first is a precursor for atomic layer or chemical vapour deposition, a fragment of one or the product of its earlier exchanges, and the other a co-reactant, etchant, by-product or radical that it may meet. Such reactions run where doses overlap, and are only analogues of those on a surface. The reaction was listed by rule, so the same pair may react faster in another way, and its molecules may never have been made. Each is taken as a monomer, though some, such as BH3 and many of Al's, dimerise. Formulas show which atoms are joined, and no multiple bonds.", "method": {"program": "PySCF 2.15.1, in Gaussian basis sets with density fitting. Elements beyond Kr have scalar-relativistic core potentials, and lighter ones no relativity.", "search": "The learned potential OrbMol-v2 searched each molecule's shapes, conformers and spins. It sought the path from random guesses with the bonds half made, and by drawing the free molecules together, and followed each saddle down on both sides. Isomers of one complex are taken to interconvert freely.", "structures": "The lowest few forms of each molecule and the lowest path's saddles were relaxed in ωB97X-D3(BJ), in def2-TZVP with def2-SVP on C and H. So were that path's intermediates, and the reactants' complex and the deepest one where the potential binds them by over 34 kJ/mol, in one whole spin. That functional also gave the harmonic vibrations (by finite differences), the dipoles, the Mayer bond orders and the Hirshfeld charges, whose free atoms are spherical, spin-restricted Hartree–Fock ones.", "energies": "Single points on those structures in def2-TZVPD, with no counterpoise correction. ωB97M-V is the main method, and each molecule has the spin that is lowest in it. Open shells are unrestricted, and so is a singlet saddle, pair's complex or molecule with a partly filled d shell, where ωB97X-D3(BJ) finds that lower. Those states were tested for stability only in that functional, from which the others start. The d⁰ molecules of Cr, Ru and Os were tested too, unless a doubt says otherwise, but are taken as open shells only where all four functionals prefer that by 8 kJ/mol or more, since exact exchange favours it. Other singlet molecules are restricted and untested. r²SCAN has no exact exchange, and usually puts barriers too low. Spin–orbit coupling is left out, but for the levels of free O, OH and halogen atoms, which are from separate first-order PBE0 runs in our DFT code.", "CCSD(T)": "On restricted Hartree–Fock orbitals with a frozen core, in def2-TZVPP, plus MP2's change on going to def2-QZVPP. It isn't extrapolated to a complete basis. Transition metals' outer s and p shells, and the d shells of Ga to Br and In to I, are correlated in these valence bases with no counterpoise correction, which overbinds their saddles and complexes (by up to 26 kJ/mol, or 39%, in a few tests in MP2).", "thermal_terms": "Ideal gases at 1 bar, of rigid rotors with unscaled harmonic vibrations, each in one conformer. The entropy of modes under about 100 cm⁻¹ is damped by Grimme's formula. All the methods share these terms.", "rates": "Transition-state theory from the free reactants over each saddle, with Eckart's tunnelling. That is in series with their meeting, as hard spheres 5 Å across, and with the products' parting, by detailed balance with such a meeting (or for a single product, with its falling apart at kT/h). They're forward rates, in the limit of high pressure, with any complex in a steady state. An error of 10 kJ/mol changes one eightfold at 300 °C. The shared entropies' error can be tenfold too, and isn't in the spread."}, "known_errors": ["Against measurements on small molecules, ωB97M-V missed three of our five marks. Its reaction enthalpies are off by 7 kJ/mol on average (8%) in 27 cases with no transition metal, which passed, and by 20 (24%) in 14 with one, which missed. Its 16 rates of abstraction are off threefold on average, which passed. Its 12 other rates are off twentyfold, and their changes between like cases by 106%, which missed. The worst are its only two of transition metals: Ti(NMe2)4 with NH3 is ten million times too slow, for no known reason, and Fe(CO)4 with H2, which changes spin, 20,000 times too fast. Its 20 activation energies are off by 7 kJ/mol (42%), which missed. In that order CCSD(T), which lacks that Ti case, is off by 6%, 16%, elevenfold, eightfold and 21%. Four more cases have no calculated rate. Nearly all the rates are of silanes and germanes, and none is of Mo, W, Ru, Rh or Ir, nor of an exchange between centres, a silylation, an addition to an oxo or a transfer of O.", "In 47 random cases with a rate, most of them small, a separate search from other random starts gave one over ten times higher in 1 (2%), by 300,000 times, and over ten times lower in 2.", "DFT refines only the potential's lowest saddle for a stage, unless that fails. "], "molecules": {"RuOF4": {"spin": "singlet", "other_spins_over_it_kJ_mol": {"triplet": {"ωB97M-V": 39.7, "PW6B95-D3(BJ)": 29.9, "PBE0-D3(BJ)": 22.1, "r²SCAN-D4": 12.0}}, "reacting_bonds": ["Ru–F 1.83 Å, order 0.83"], "charges_e": ["Ru +1.00"], "dipole_D": 2.36, "symmetry_number": 4}, "SiCl4": {"spin": "singlet", "reacting_bonds": ["Si–Cl 2.02 Å, order 1.25"], "charges_e": ["Si +0.34"], "dipole_D": 0.01, "symmetry_number": 12}, "RuOClF3": {"spin": "singlet", "reacting_bonds": ["Ru–Cl 2.20 Å, order 1.06"], "charges_e": ["Ru +0.91"], "dipole_D": 2.18, "symmetry_number": 1}, "SiCl3F": {"spin": "singlet", "reacting_bonds": ["Si–F 1.58 Å, order 1.18"], "charges_e": ["Si +0.42"], "dipole_D": 0.54, "symmetry_number": 3}}, "reaction_enthalpy_at_298_K_kJ_mol": {"ωB97M-V": -88.6, "PW6B95-D3(BJ)": -93.9, "PBE0-D3(BJ)": -88.2, "r²SCAN-D4": -88.5, "CCSD(T)": -101.2, "range": "13.0 kJ/mol, 14% of their mean size", "signs": "agree"}, "of_which_zero_point_kJ_mol": 0.5, "reaction_entropy_at_298_K_J_mol_K": 22.1, "ωB97M-V_reaction_free_energy_at_1_bar_kJ_mol": {"100 °C": -96.9, "200 °C": -99.1, "300 °C": -101.3, "400 °C": -103.5}, "paths": [{"whole_spin": "singlet", "tries": 216, "path": "The lowest found. A lower one may exist.", "stages": [{"saddle_between": "the reactants' complex and the products' complex, by descents in DFT", "imaginary_mode_cm-1": "134i", "enthalpy_over_the_free_reactants_at_298_K_kJ_mol": {"ωB97M-V": 55.9, "PW6B95-D3(BJ)": 53.1, "PBE0-D3(BJ)": 60.1, "r²SCAN-D4": 47.7, "CCSD(T)": 51.4, "range": "12.4 kJ/mol, 23% of their mean size", "signs": "agree"}, "of_which_zero_point_kJ_mol": 1.7, "entropy_at_298_K_J_mol_K": -169.5, "parting": ["Ru–F 1.95 Å, order 0.53", "Si–Cl 2.15 Å, order 0.84"], "forming": ["Ru–Cl 2.48 Å, order 0.57", "Si–F 2.15 Å, order 0.30"], "charge_on_the_first_reactants_atoms_e": -0.09, "structure_Å": "Ru 0.00 0.00 0.00; F 0.95 -1.10 -1.15; F -1.46 0.70 0.91; F -0.27 -1.50 0.98; F -1.39 -0.35 -1.32; O 1.18 0.84 0.65; Cl -1.55 2.72 -4.15; Si -1.64 1.12 -2.87; Cl -1.19 -0.44 -4.06; Cl -0.03 1.85 -1.65; Cl -3.48 1.28 -2.08"}]}], "rates": {"°C": [100, 200, 300, 400], "log10_rate_constant_cm3_per_molecule_and_s": {"ωB97M-V": [-23.2, -21.4, -20.2, -19.3], "PW6B95-D3(BJ)": [-22.8, -21.1, -20.0, -19.1], "PBE0-D3(BJ)": [-23.8, -21.9, -20.6, -19.7], "r²SCAN-D4": [-22.0, -20.5, -19.5, -18.7], "CCSD(T)": [-22.5, -20.9, -19.8, -19.0], "range": [1.8, 1.4, 1.1, 1.0]}, "ωB97M-V_log10_chance_per_collision": [-13.5, -11.8, -10.7, -9.8], "ωB97M-V_limited_at_300_°C_by": "a saddle", "ωB97M-V_tunnelling_factor_at_the_highest_saddle": [1.0, 1.0, 1.0, 1.0]}, "run_times": ["search over shapes, conformers and spins, with the learned potential OrbMol-v2, 4 runs (5 to 6 atoms): 10 to 30 s each on 4 vCPUs (AMD EPYC, Intel Xeon).", "ωB97X-D3(BJ) relaxations and vibrations, and single points in four functionals, in PySCF, 2 runs (6 atoms): 3,253 to 6,609 s each on 16 vCPUs (AMD EPYC).", "ωB97X-D3(BJ) relaxations and vibrations, and single points in four functionals, in PySCF, 2 runs (5 atoms): 98 to 105 s each on 8 vCPUs (AMD EPYC).", "search for a reaction's path, with the learned potential OrbMol-v2, 2 runs (11 atoms): 281 to 428 s each on 16 vCPUs (AMD EPYC).", "ωB97X-D3(BJ) saddle search and vibrations, and single points in four functionals, in PySCF (11 atoms): 5,195 s on 16 vCPUs (Intel Xeon).", "CCSD(T) in a triple-zeta basis, and MP2 in that and a quadruple-zeta one, in PySCF (11 atoms): 10,620 s on 32 vCPUs (AMD EPYC).", "CCSD(T) in a triple-zeta basis, and MP2 in that and a quadruple-zeta one, in PySCF, 4 runs (5 to 6 atoms): 164 to 816 s each on 8 vCPUs (AMD EPYC, Intel Xeon)."]}